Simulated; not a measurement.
{"formula": "Tl3NbF8", "space_group": "P6_3mc", "property": "orbital make-up of the electronic states", "method": {"name": "r²SCAN, with Löwdin's projections of the states", "program": "our DFT code", "known_error": "In our tests on 61 crystals, our DFT code and VASP agreed within 0.05 eV on a centre and 1 point on a share nine times in ten, but another choice of orbitals often changes a share by 10 to 60% of itself, and typically moves a centre by 0.1 eV, or by 0.3 for an early metal's d and 0.7 for a metal's p."}, "notes": ["Our DFT code projects the states on free atoms' orbitals, made orthogonal by Löwdin's method, and our own script averages over energy, so counts and shares are approximate.", "A shell's centre is the mean energy of the middle 80% of its filled states, over all its element's atoms, and its marks are the means around their 10% and 90% points. Its count includes its share of the bonds, so a formally empty shell has one too.", "What a shell has below the lowest energy that is counted, as in the 2s bands of N, O and F, is left out, so its count can be short.", "Energies are from the valence-band top, and states are counted down to −12 eV, or −17 for Tl 6s. A shell may have gaps between its marks, so its centre is a mean and needn't be a level. Weight in a distant band can pull a mark far out, and the centre too.", "The shares of the highest filled and the lowest empty state are means over any states that are degenerate with them. Those within 0.3 eV can differ, since a flatter band nearby can outweigh that state.", "The rest of the states lies in shells that aren't named, such as most elements' outer s, or in no orbital, as between the atoms. Most metals' empty p shells aren't projected on, so their neighbours' counts and shares take in part of that weight.", "These states are calculated without spin–orbit coupling, which would split Tl 6p.", "The remaining notes are on the crystal's structure and ground state.", "The gap of a halide in r²SCAN is typically 25 to 35% too narrow, by our tests."], "structure": {"cell": {"a": 8.563, "c": 6.523}, "sites": [["Tl", "6c", 0.1538, 0.8462, 0], ["Nb", "2b", "1/3", "2/3", 0.4943], ["F", "2a", 0, 0, 0.2605], ["F", "2b", "1/3", "2/3", 0.7928], ["F", "6c", 0.2045, 0.7955, 0.5706], ["F", "6c", 0.4344, 0.5656, 0.3012]], "relaxed_in": "r²SCAN", "starting_structure": "a guess, made by putting other elements into another crystal's structure, and relaxing or resizing it with learned potentials"}, "values": {"filled_shells": {"Tl 6s": {"electrons_per_atom": 1.9, "centre_eV": -1.79, "lower_mark_eV": -4.6, "upper_mark_eV": -0.2}, "Tl 6p": {"electrons_per_atom": 0.4, "centre_eV": -3.17, "lower_mark_eV": -5.3, "upper_mark_eV": -0.7}, "Nb 4d": {"electrons_per_atom": 2.2, "centre_eV": -5.28, "lower_mark_eV": -5.5, "upper_mark_eV": -4.2}, "F 2p": {"electrons_per_atom": 5.5, "centre_eV": -3.28, "lower_mark_eV": -5.3, "upper_mark_eV": -1.6}}, "shares_within_0.3_eV_of_the_valence_band_top_percent": {"Tl 6s": 48, "F 2p": 47, "Tl 6p": 3, "Nb 4d": 1, "the rest": 1}, "shares_within_0.3_eV_of_the_conduction_band_bottom_percent": {"Nb 4d": 72, "F 2p": 20, "Tl 6p": 5, "the rest": 4}, "shares_of_the_highest_filled_state_percent": {"F 2p": 50, "Tl 6s": 47, "Tl 6p": 3, "the rest": 1}, "shares_of_the_lowest_empty_state_percent": {"Nb 4d": 67, "F 2p": 14, "Tl 6p": 14, "the rest": 4}}, "ground_state": {"method": "r²SCAN", "program": "our DFT code", "energy_above_hull_meV_per_atom": 0, "magnetic_order": "none"}, "run_times": {"this_property": ["Our DFT code, r²SCAN single point with density of states (24 atoms, 4×4×4 k-mesh, 576-point k-mesh for the density of states): 90 s on 16 vCPUs (Intel Xeon)."]}}